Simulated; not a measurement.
{"formula": "Ti5P3O", "space_group": "P6_3/mcm", "property": "orbital make-up of the electronic states", "method": {"name": "r²SCAN, with Löwdin's projections of the states", "program": "our DFT code", "known_error": "In our tests on 61 crystals, our DFT code and VASP agreed within 0.05 eV on a centre and 1 point on a share nine times in ten, but another choice of orbitals often changes a share by 10 to 60% of itself, and typically moves a centre by 0.1 eV, or by 0.3 for an early metal's d and 0.7 for a metal's p."}, "notes": ["Our DFT code projects the states on free atoms' orbitals, made orthogonal by Löwdin's method, and our own script averages over energy, so counts and shares are approximate.", "A shell's centre is the mean energy of the middle 80% of its filled states, over all its element's atoms, and its marks are the means around their 10% and 90% points. Its count includes its share of the bonds, so a formally empty shell has one too.", "What a shell has below the lowest energy that is counted, as in the 2s bands of N, O and F, is left out, so its count can be short.", "Energies are from the Fermi level, and states are counted down to −12 eV. A shell may have gaps between its marks, so its centre is a mean and needn't be a level. Weight in a distant band can pull a mark far out, and the centre too.", "Densities of states are of both spins, and are converged to about 5%, except beside narrow peaks and in dips. Those at the Fermi level are averaged over about 0.1 eV, so beside a steep edge they take in its tail.", "The rest of the states lies in shells that aren't named, such as most elements' outer s, or in no orbital, as between the atoms. Most metals' empty p shells aren't projected on, so their neighbours' counts and shares take in part of that weight."], "structure": {"cell": {"a": 7.169, "c": 5.2}, "sites": [["Ti", "4d", "1/3", "2/3", 0], ["Ti", "6g", 0.2417, 0, 0.25], ["P", "6g", 0.6004, 0, 0.25], ["O", "2b", 0, 0, 0]], "relaxed_in": "r²SCAN", "starting_structure": "a guess, made by putting other elements into another crystal's structure, and relaxing or resizing it with learned potentials"}, "values": {"filled_shells": {"Ti 3d": {"electrons_per_atom": 3.0, "centre_eV": -2.5, "lower_mark_eV": -6.6, "upper_mark_eV": -0.4}, "P 3p": {"electrons_per_atom": 3.8, "centre_eV": -4.69, "lower_mark_eV": -6.7, "upper_mark_eV": -2.9}, "O 2p": {"electrons_per_atom": 4.9, "centre_eV": -6.93, "lower_mark_eV": -8.1, "upper_mark_eV": -4.7}}, "states_at_the_fermi_level_per_eV_per_atom": 0.41, "mean_states_per_eV_per_atom_in_ranges_from_the_fermi_level": {"−1.5 to 0 eV": 0.55, "−0.3 to 0 eV": 0.52, "0 to 0.3 eV": 0.44, "0 to 1.5 eV": 0.81}, "shares_at_the_fermi_level_percent": {"Ti 3d": 86, "P 3p": 5, "O 2p": 1, "the rest": 8}, "states_at_the_fermi_level_per_eV_per_atom_of_its_element": {"Ti 3d": 0.63, "P 3p": 0.067, "O 2p": 0.05}}, "ground_state": {"method": "r²SCAN", "program": "our DFT code", "energy_above_hull_meV_per_atom": 6, "magnetic_order": "none"}, "notes_on_the_results": {"notes": ["Within 1.5 eV of the Fermi level the density of states, per eV and atom and averaged over about 0.1 eV, is highest (1.24) at +1.35 eV. Within 1.5 eV of the Fermi level it is lowest (0.35) at −0.75 eV."]}, "run_times": {"this_property": ["Our DFT code, r²SCAN single point with density of states (18 atoms, 252 k-points, 1,573-point k-mesh for the density of states): 21 s on 16 vCPUs (AMD EPYC)."]}}